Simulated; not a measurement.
{"material": "P6₃/mmc NiAs(10-10) on R-3m Sr₂NBr(10-14)", "family": "metals on semiconductors and insulators", "design": {"substrate": "Sr2NBr", "film": "NiAs", "fit": 1}, "method": "One abrupt interface between two stoichiometric slabs in vacuum, at 0 K, with the film strained to the substrate. Indices are on the axes of each space group's standard setting. Each crystal was relaxed beforehand in r²SCAN+rVV10 in VASP. The learned potential PET-MAD ranked its faces and endings, and with D3 chose the arrangement, and but for magnetic metals and some other magnets set the film's thinning and inner displacements and each slab's far face, which DFT holds as they are. r²SCAN+rVV10 in our DFT code (PAW, 480 eV, dipole correction) relaxed up to 6 Å on each side of the interface, and the same atoms of each slab alone, for up to three pairs of endings. The values are those of the pair with the highest work of separation less the cost of its two cuts, which is the potential's less what the bare slabs gain in DFT. Band edges are those of the unstrained bulk crystals in HSE06, plus any spin–orbit shift from r²SCAN in VASP, lined up by the atoms' potentials in each slab's middle, and followed to the interface along any field there.", "check_against_measurements": {"summary": "The barriers were compared with published measurements on 249 pairs, whatever face was measured and with a pair's two barriers related by its measured gap, and were 0.45 eV off for electrons and 0.53 for holes (root mean square), with the largest misses on wide gaps. Their differences between two substrates under one metal beat predicting none, though for electrons only narrowly without the gaps of over 5 eV, but those between two metals on one substrate didn't: they were 0.44 eV off against 0.38, though 70% of those measured at 0.2 eV or more had the right sign. The works were compared with those of 62 pairs, mostly from liquid drops on ceramics or glass and then raised by 28% (the median by which the solid metals' calculated surface energies exceed their liquids' measured surface tensions), and were 0.76 J/m² too high on average, most of all on nitrides, SiC and diamond, and their differences were worse than predicting none (1.04 against 0.54 J/m²). The dipole is unchecked. Where two metals' barriers were calculated to differ by 0.65 eV or more, the measured difference was typically a third of that, so a ranking of metals is the calculation's, and may not hold in real contacts. The 25 electron barriers that were calculated at 0.6 eV or less, with 1.5 eV or more for holes, were 0.5 eV too low on average. About a fifth of the library was added after this comparison: most of its magnets, ordered alloys and semimetals, every crystal of over 24 atoms, and those with Pr, Nd or a noble gas. Eleven electron barriers with those metals, seven of them Cr's, were then 0.77 eV off, or 0.43 without Cr on BN, which was 2.2 eV too low. Three more were stopped unfinished.", "properties": {"electron barrier": {"bar": "missed, with an error in a change of substrate of 0.63 eV, against a bar of 0.40 and 1.31 for predicting no change", "least_change_taken_as_resolved": "0.65 eV"}, "hole barrier": {"bar": "missed, with an error in a change of substrate of 0.80 eV, against a bar of 0.40 and 1.71 for predicting no change", "least_change_taken_as_resolved": "0.8 eV"}}, "failed": {"a barrier's change between two metals on one substrate": "an error of 0.44 eV, against a bar of 0.40 and 0.38 for predicting no change", "work of separation": "an error in a change of 1.04 J/m², against a bar of 0.45 and 0.54 for predicting no change"}}, "known_limit": "Against measurements of liquid metals on crystals with a gap, this method's works of separation did worse than predicting no change. They are those of ideal, clean faces, and can be many times the measured ones, above all on diamond, SiC and nitrides. Our DFT code often warns that a k-mesh, which is shifted off Γ, lacks the crystal's symmetry. For 107 bulk crystals with that warning, the HSE06 gaps were within 0.1 eV of VASP's. Its effect on the slabs is untested.", "warnings": ["Nothing tests how far the two crystals would react in time, or whether this interface could be grown. Other faces, endings or oxygen contents can give very different values."], "substrate": {"formula": "Sr2NBr", "space_group": "R-3m", "lattice_lengths_A": [3.923, 3.923, 21.849], "face": "(10-14)", "cells_in_the_ending": 1, "outer_planes_before_relaxing": "SrNBr, Sr at 0.5 Å, SrNBr at 3.1 Å", "on_the_relaxed_bare_face": "each element's outermost atom lies at a depth of 0.0 Å for Br, 0.1 Å for Sr and 0.5 Å for N", "hse06_gap_eV": 2.88, "r2scan_rvv10_gap_without_spin_orbit_coupling_eV": 2.2, "spin_orbit_coupling_included": true, "bare_ionisation_energy_eV": 3.74, "bare_electron_affinity_eV": 0.86}, "film": {"formula": "NiAs", "space_group": "P6_3/mmc", "lattice_lengths_A": [3.593, 3.593, 4.999], "face": "(10-10)", "cells_in_the_ending": 1, "outer_planes_before_relaxing": "As, Ni₂ at 1.0 Å, As at 2.1 Å", "on_the_relaxed_bare_face": "each element's outermost atom lies at a depth of 0.0 Å for As and 1.1 Å for Ni", "note": "The lattice lengths are the unstrained crystal's, and the bare levels the strained film's.", "bare_work_function_eV": 4.93}, "fit": "6 cells of NiAs(10-10) on 3 of Sr₂NBr(10-14), with [2-42-3] along [20-2-1], in 100.9 Å² and 180 atoms; the film is strained by −1.8% and −4.6% in the plane and +3.5% along its normal", "values": {"electron_barrier_eV": 1.89, "hole_barrier_eV": 0.99, "work_of_separation_J_per_m2": 0.93, "shortest_distance_across_A": 1.88, "interface_dipole_eV": 2.18}, "standard_errors": {}, "definitions": {"electron_barrier_eV": "The substrate's conduction edge less the Fermi level.", "hole_barrier_eV": "The Fermi level less the substrate's valence edge.", "work_of_separation_J_per_m2": "The energy to part the interface into two relaxed slabs, with the film still strained.", "shortest_distance_across_A": "The shortest distance between an atom of the substrate and one of the film.", "interface_dipole_eV": "How far joining raises the film's levels against the substrate's, from where a common vacuum level puts them."}, "search": ["the learned potential PET-MAD, with D3's dispersion, relaxed 32 placings, and has a work of separation of 1.06 J/m² for this one", "Sr₂NBr ends, before relaxing and in one cell of its face, in SrNBr, Sr at 0.5 Å, SrNBr at 3.1 Å", "NiAs ends, before relaxing and in one cell of its face, in As, Ni₂ at 1.0 Å, As at 2.1 Å"], "other_endings": [], "bonding": "shortest distance across 1.88 Å (As–N, the film's atom first); contacts within 1.17 times their covalent radii and 0.7 Å of both atoms' shortest: As–N 2.0 per nm² at 1.88–1.91 Å, As–Sr 5.9 per nm² at 2.96–3.54 Å, Ni–Sr 3.0 per nm² at 3.21–3.47 Å", "structure": {"cell_A": [[0.0, 8.577, 0.0], [-11.769, 0.0, 0.0], [0.0, 0.0, 44.8]], "symbols": "Sr N Br Sr Sr N Br Sr Sr N Br Sr Sr N Br Sr Sr N Br Sr Sr N Br Sr Sr N Br Sr Sr N Br Sr Sr N Br Sr Sr N Br Sr Sr N Br Sr Sr N Br Sr Sr N Br Sr Sr N Br Sr Sr N Br Sr Sr N Br Sr Sr N Br Sr Sr N Br Sr Sr N Br Sr Sr N Br Sr Sr N Br Sr As Ni Ni As As Ni Ni As As Ni Ni As As Ni Ni As As Ni Ni As As Ni Ni As As Ni Ni As As Ni Ni As As Ni Ni As As Ni Ni As As Ni Ni As As Ni Ni As As Ni Ni As As Ni Ni As As Ni Ni As As Ni Ni As As Ni Ni As As Ni Ni As As Ni Ni As As Ni Ni As As Ni Ni As As Ni Ni As As Ni Ni As As Ni Ni As", "substrate_atoms": 84, "positions_from_the_learned_potential_A": [[-5.88, 4.69, 6.61], [-3.93, 6.23, 7.02], [-3.93, 2.0, 6.58], [-5.89, 8.01, 7.05], [-3.93, 6.43, 9.49], [-5.89, 8.18, 9.68], [-5.89, 3.85, 9.67], [-3.92, 1.31, 9.89], [-5.88, 8.25, 12.3], [-3.92, 1.4, 12.56], [-3.92, 5.69, 12.56], [-5.88, 3.13, 12.82], [-3.92, 1.46, 15.18], [-5.88, 3.19, 15.44], [-5.88, 7.48, 15.44], [-3.92, 4.92, 15.7], [-5.88, 3.26, 18.07], [-3.92, 4.99, 18.33], [-3.92, 0.7, 18.33], [-5.88, 6.72, 18.59], [-3.93, 5.09, 20.89], [-5.94, 6.82, 21.17], [-5.91, 2.47, 21.17], [-3.91, 8.5, 21.42], [-5.76, 6.9, 23.94], [-7.77, 8.58, 24.38], [-3.91, 4.3, 23.71], [-5.52, 1.84, 24.76], [-1.96, 4.69, 6.61], [-0.0, 6.23, 7.02], [-0.0, 2.0, 6.58], [-1.96, 8.01, 7.05], [-0.0, 6.43, 9.49], [-1.96, 8.18, 9.68], [-1.96, 3.85, 9.67], [-11.77, 1.31, 9.89], [-1.96, 8.25, 12.3], [-0.0, 1.4, 12.56], [-0.0, 5.69, 12.56], [-1.96, 3.13, 12.82], [-0.0, 1.46, 15.18], [-1.96, 3.19, 15.44], [-1.96, 7.48, 15.44], [-0.0, 4.92, 15.7], [-1.96, 3.26, 18.07], [-0.0, 4.99, 18.33], [-0.0, 0.7, 18.33], [-1.96, 6.72, 18.59], [-0.02, 5.06, 20.99], [-1.92, 6.79, 21.16], [-1.93, 2.44, 21.09], [-0.05, 8.41, 21.61], [-2.2, 6.84, 24.34], [-3.92, 0.11, 23.85], [-0.06, 4.19, 23.9], [-2.06, 1.78, 24.12], [-9.81, 4.69, 6.61], [-7.85, 6.23, 7.02], [-7.85, 2.0, 6.58], [-9.81, 8.01, 7.05], [-7.85, 6.43, 9.49], [-9.81, 8.18, 9.68], [-9.81, 3.85, 9.67], [-7.84, 1.31, 9.89], [-9.81, 8.25, 12.3], [-7.85, 1.4, 12.56], [-7.85, 5.69, 12.56], [-9.81, 3.13, 12.82], [-7.85, 1.46, 15.18], [-9.81, 3.19, 15.44], [-9.81, 7.48, 15.44], [-7.85, 4.92, 15.7], [-9.81, 3.26, 18.07], [-7.85, 4.99, 18.33], [-7.85, 0.7, 18.33], [-9.81, 6.72, 18.59], [-7.82, 5.07, 20.97], [-9.81, 6.84, 21.39], [-9.82, 2.38, 21.33], [-7.81, 8.5, 21.56], [-9.75, 6.7, 24.08], [-0.12, 0.03, 24.38], [-7.71, 4.35, 23.89], [-9.87, 1.73, 24.57], [-9.74, 0.09, 38.22], [-11.67, 0.81, 37.08], [-9.77, 2.24, 37.09], [-9.74, 4.38, 36.15], [-10.72, 1.52, 35.07], [-0.92, 2.24, 34.0], [-10.71, 3.67, 34.01], [-8.76, 2.95, 32.9], [-9.74, 0.09, 31.92], [-11.7, 0.79, 30.85], [-9.74, 2.22, 30.84], [-9.74, 4.38, 29.83], [-10.79, 1.48, 28.74], [-10.66, 7.91, 27.72], [-8.8, 0.88, 27.76], [-8.59, 3.07, 26.81], [-3.86, 0.09, 38.22], [-5.79, 0.81, 37.08], [-3.89, 2.24, 37.09], [-3.86, 4.38, 36.15], [-4.83, 1.52, 35.07], [-6.8, 2.24, 34.0], [-4.83, 3.67, 34.01], [-2.87, 2.95, 32.9], [-3.85, 0.09, 31.92], [-5.79, 0.79, 30.8], [-3.84, 2.21, 30.79], [-3.86, 4.38, 29.78], [-4.7, 1.55, 28.63], [-4.98, 8.07, 27.6], [-2.76, 0.71, 27.59], [-2.96, 2.92, 26.68], [-11.7, 2.95, 38.22], [-1.86, 3.67, 37.08], [-11.73, 5.09, 37.09], [-11.7, 7.24, 36.15], [-0.91, 4.38, 35.07], [-2.88, 5.1, 34.0], [-0.91, 6.53, 34.01], [-10.72, 5.81, 32.9], [-11.7, 2.95, 31.92], [-1.89, 3.65, 30.81], [-11.71, 5.1, 30.82], [-11.74, 7.23, 29.73], [-0.87, 4.42, 28.66], [-0.91, 2.25, 27.59], [-10.65, 3.62, 27.82], [-10.82, 5.72, 26.73], [-5.82, 2.95, 38.22], [-7.75, 3.67, 37.08], [-5.85, 5.09, 37.09], [-5.82, 7.24, 36.15], [-6.8, 4.38, 35.07], [-8.76, 5.1, 34.0], [-6.79, 6.53, 34.01], [-4.83, 5.81, 32.9], [-5.82, 2.95, 31.92], [-7.76, 3.66, 30.82], [-5.81, 5.11, 30.84], [-5.86, 7.23, 29.66], [-6.82, 4.35, 28.69], [-6.72, 2.09, 27.72], [-4.86, 3.73, 27.74], [-4.71, 5.9, 26.63], [-1.9, 5.81, 38.22], [-3.83, 6.53, 37.08], [-1.92, 7.95, 37.09], [-1.89, 1.52, 36.15], [-2.87, 7.24, 35.07], [-4.84, 7.96, 34.0], [-2.87, 0.81, 34.01], [-0.91, 0.09, 32.9], [-1.89, 5.81, 31.92], [-3.86, 6.56, 30.77], [-1.91, 7.97, 30.82], [-1.85, 1.52, 29.66], [-3.0, 7.22, 28.62], [-2.85, 5.07, 27.74], [-0.96, 6.67, 27.63], [-0.5, 0.15, 26.26], [-7.78, 5.81, 38.22], [-9.71, 6.53, 37.08], [-7.81, 7.95, 37.09], [-7.78, 1.52, 36.15], [-8.76, 7.24, 35.07], [-10.72, 7.96, 34.0], [-8.75, 0.81, 34.01], [-6.8, 0.09, 32.9], [-7.78, 5.81, 31.92], [-9.75, 6.54, 30.82], [-7.76, 7.95, 30.87], [-7.76, 1.51, 29.77], [-8.69, 7.29, 28.75], [-8.82, 5.17, 27.84], [-6.78, 6.47, 27.59], [-7.4, 8.43, 26.23]], "relaxed_positions_A": [[-5.88, 4.69, 6.61], [-3.93, 6.23, 7.02], [-3.93, 2.0, 6.58], [-5.89, 8.01, 7.05], [-3.93, 6.43, 9.49], [-5.89, 8.18, 9.68], [-5.89, 3.85, 9.67], [-3.92, 1.31, 9.89], [-5.88, 8.25, 12.3], [-3.92, 1.4, 12.56], [-3.92, 5.69, 12.56], [-5.88, 3.13, 12.82], [-3.92, 1.46, 15.18], [-5.88, 3.19, 15.44], [-5.88, 7.48, 15.44], [-3.92, 4.92, 15.7], [-5.88, 3.26, 18.07], [-3.92, 4.99, 18.33], [-3.92, 0.7, 18.33], [-5.88, 6.72, 18.59], [-3.91, 5.07, 20.89], [-5.93, 6.81, 21.19], [-5.9, 2.45, 21.21], [-3.9, 8.49, 21.39], [-5.76, 6.86, 23.87], [-7.73, 8.62, 24.37], [-3.9, 4.3, 23.74], [-5.57, 1.81, 24.59], [-1.96, 4.69, 6.61], [-0.0, 6.23, 7.02], [-0.0, 2.0, 6.58], [-1.96, 8.01, 7.05], [-0.0, 6.43, 9.49], [-1.96, 8.18, 9.68], [-1.96, 3.85, 9.67], [-11.77, 1.31, 9.89], [-1.96, 8.25, 12.3], [0.0, 1.4, 12.56], [0.0, 5.69, 12.56], [-1.96, 3.13, 12.82], [0.0, 1.46, 15.18], [-1.96, 3.19, 15.44], [-1.96, 7.48, 15.44], [0.0, 4.92, 15.7], [-1.96, 3.26, 18.07], [0.0, 4.99, 18.33], [0.0, 0.7, 18.33], [-1.96, 6.72, 18.59], [-0.02, 5.05, 20.98], [-1.91, 6.77, 21.13], [-1.93, 2.43, 21.1], [-0.05, 8.41, 21.58], [-2.18, 6.84, 24.31], [-3.89, 0.1, 23.82], [-0.05, 4.19, 23.9], [-2.07, 1.78, 24.13], [-9.81, 4.69, 6.61], [-7.85, 6.23, 7.02], [-7.85, 2.0, 6.58], [-9.81, 8.01, 7.05], [-7.85, 6.43, 9.49], [-9.81, 8.18, 9.68], [-9.81, 3.85, 9.67], [-7.84, 1.31, 9.89], [-9.81, 8.25, 12.3], [-7.85, 1.4, 12.56], [-7.85, 5.69, 12.56], [-9.81, 3.13, 12.82], [-7.85, 1.46, 15.18], [-9.81, 3.19, 15.44], [-9.81, 7.48, 15.44], [-7.85, 4.92, 15.7], [-9.81, 3.26, 18.07], [-7.85, 4.99, 18.33], [-7.85, 0.7, 18.33], [-9.81, 6.72, 18.59], [-7.83, 5.05, 20.96], [-9.8, 6.84, 21.39], [-9.81, 2.39, 21.32], [-7.81, 8.5, 21.54], [-9.78, 6.71, 24.04], [-0.08, 0.01, 24.34], [-7.73, 4.36, 23.91], [-9.85, 1.75, 24.56], [-9.75, 0.09, 38.25], [-11.68, 0.81, 37.12], [-9.78, 2.23, 37.12], [-9.75, 4.38, 36.19], [-10.73, 1.52, 35.11], [-0.92, 2.23, 34.04], [-10.72, 3.66, 34.04], [-8.76, 2.95, 32.93], [-9.75, 0.09, 31.96], [-11.71, 0.79, 30.9], [-9.74, 2.21, 30.84], [-9.75, 4.37, 29.86], [-10.81, 1.46, 28.77], [-10.66, 7.87, 27.76], [-8.83, 0.88, 27.77], [-8.5, 3.09, 26.85], [-3.86, 0.09, 38.25], [-5.79, 0.81, 37.12], [-3.89, 2.23, 37.12], [-3.86, 4.38, 36.19], [-4.84, 1.52, 35.11], [-6.81, 2.23, 34.04], [-4.84, 3.66, 34.04], [-2.88, 2.95, 32.93], [-3.86, 0.09, 31.96], [-5.8, 0.77, 30.86], [-3.85, 2.21, 30.8], [-3.86, 4.38, 29.8], [-4.63, 1.56, 28.62], [-5.1, 8.15, 27.59], [-2.67, 0.62, 27.6], [-3.03, 2.86, 26.72], [-11.71, 2.95, 38.25], [-1.87, 3.67, 37.12], [-11.74, 5.09, 37.12], [-11.71, 7.24, 36.19], [-0.92, 4.38, 35.11], [-2.88, 5.09, 34.04], [-0.91, 6.52, 34.04], [-10.73, 5.81, 32.93], [-11.71, 2.95, 31.96], [-1.89, 3.64, 30.85], [-11.72, 5.1, 30.84], [-11.78, 7.22, 29.73], [-0.86, 4.44, 28.68], [-0.93, 2.29, 27.62], [-10.62, 3.58, 27.84], [-10.91, 5.69, 26.77], [-5.83, 2.95, 38.25], [-7.76, 3.67, 37.12], [-5.85, 5.09, 37.12], [-5.82, 7.24, 36.19], [-6.8, 4.38, 35.11], [-8.77, 5.09, 34.04], [-6.8, 6.52, 34.04], [-4.84, 5.81, 32.93], [-5.82, 2.95, 31.96], [-7.77, 3.66, 30.85], [-5.82, 5.12, 30.88], [-5.87, 7.22, 29.69], [-6.85, 4.33, 28.73], [-6.66, 1.85, 27.61], [-4.92, 3.73, 27.76], [-4.68, 5.96, 26.67], [-1.9, 5.81, 38.25], [-3.83, 6.52, 37.12], [-1.93, 7.95, 37.12], [-1.9, 1.52, 36.19], [-2.88, 7.24, 35.11], [-4.85, 7.95, 34.04], [-2.87, 0.8, 34.04], [-0.92, 0.09, 32.93], [-1.9, 5.81, 31.96], [-3.86, 6.56, 30.78], [-1.91, 7.97, 30.89], [-1.85, 1.53, 29.7], [-3.09, 7.2, 28.61], [-2.83, 5.04, 27.76], [-1.04, 6.82, 27.57], [-0.42, 0.18, 26.21], [-7.79, 5.81, 38.25], [-9.72, 6.52, 37.12], [-7.82, 7.95, 37.12], [-7.79, 1.52, 36.19], [-8.76, 7.24, 35.11], [-10.73, 7.95, 34.04], [-8.76, 0.8, 34.04], [-6.8, 0.09, 32.93], [-7.78, 5.81, 31.96], [-9.77, 6.55, 30.84], [-7.78, 7.96, 30.91], [-7.73, 1.52, 29.76], [-8.68, 7.3, 28.79], [-8.85, 5.19, 27.87], [-6.78, 6.44, 27.61], [-7.41, 8.42, 26.21]], "largest_force_eV_per_A": 0.07}, "run_times": ["structure search with the learned potential PET-MAD and D3 (180 atoms): 338 s on 16 vCPUs (AMD EPYC).", "r²SCAN+rVV10 potentials and edges of a bulk crystal in our DFT code (4 atoms): 6 s on 16 vCPUs (Intel Xeon).", "HSE06 band edges of a bulk crystal in our DFT code (4 atoms): 7 s on 16 vCPUs (AMD EPYC).", "r²SCAN+rVV10 relaxation of a slab in our DFT code, 3 runs (84 to 180 atoms): 78 to 550 s each on 16 vCPUs (AMD EPYC).", "r²SCAN+rVV10 single point of a slab in our DFT code (180 atoms): 524 s on 60 vCPUs (Intel Xeon).", "r²SCAN+rVV10 single point of a slab in our DFT code, 2 runs (84 to 96 atoms): 86 to 222 s each on 16 vCPUs (AMD EPYC)."]}